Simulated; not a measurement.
{"series": "Single impacts of Ar on bare Si(100), with buckled dimers (p(2×2)), after adding 13.5 F per nm², along the normal, aimed at a point 0.1 Å from the highest Si atom", "what_changes": "the impact's energy", "about": "These values are gathered from the members' own records, and the series may have further members that aren't given here. A pair of members is compared in the methods that have both. The methods disagree on it if two put it in opposite orders, each by more than any stated margin, and it's otherwise too close to tell if one is within that margin. Signs are counted likewise. A percentage is null where the mean size is within the margin. Agreement between methods doesn't show that they're right.", "quantities": [{"quantity": "the share of its energy that the projectile takes away, in %", "methods_and_checks": ["Each value is from one trajectory of a neutral atom into a slab at rest, by Born–Oppenheimer dynamics in VASP in the functional that is named. It hasn't been checked against measurements. The periodic cells are small, which can change what leaves and the damage. Such cells were tested against much larger ones with Ar, on a learned potential. Where either cell lost an atom off its top, both lost as many in about 70%. The counts of broken bonds differed by 28% of their mean. Bonds are judged by distance."], "members": [{"member": "15 eV", "note": "In r²SCAN: The Ar is reflected, and keeps 1.85 eV (12.3% of its energy). Nothing else leaves within 286 fs. No bond is left broken or new. Its own record lists a doubt.", "r²SCAN": 12.3}, {"member": "25 eV", "note": "In r²SCAN: The Ar is reflected, and keeps 2.20 eV (8.8% of its energy). Knocked off the top: SiF₂. Once relaxed, atoms of the slab that have moved by over 1 Å: 3 F (the deepest began 0.5 Å beneath the host's top). The furthest move is 1.97 Å. Bonds between its remaining atoms that are broken: none. New ones: 1 Si–Si (2.30 Å).", "r²SCAN": 8.8}, {"member": "35 eV", "note": "In r²SCAN: The Ar is reflected, and keeps 2.25 eV (6.4% of its energy). Nothing else leaves within 421 fs. Once relaxed, atoms of the slab that have moved by over 1 Å: 5 F (the deepest began 1.0 Å beneath the host's top), of which 1 took a like atom's place. The furthest move is 2.05 Å. Bonds between its remaining atoms that are broken: 2 Si–F. New ones: 2 Si–F (1.67 to 1.75 Å).", "r²SCAN": 6.4}, {"member": "50 eV", "note": "In r²SCAN: The Ar is reflected, and keeps 2.04 eV (4.1% of its energy). Nothing else leaves within 422 fs. Once relaxed, atoms of the slab that have moved by over 1 Å: 9 Si and 7 F (the deepest began 6.2 Å beneath the host's top), of which 3 took a like atom's place. The furthest move is 4.66 Å. Bonds between its remaining atoms that are broken: 13 Si–Si and 3 Si–F. New ones: 12 Si–Si and 3 Si–F (1.60 to 2.48 Å). Its own record lists a doubt.", "r²SCAN": 4.1}, {"member": "75 eV", "note": "In r²SCAN: The Ar is reflected, and keeps 1.37 eV (1.8% of its energy). Nothing else leaves within 453 fs. Once relaxed, atoms of the slab that have moved by over 1 Å: 6 Si and 7 F (the deepest began 4.9 Å beneath the host's top), of which 2 took a like atom's place. The furthest move is 3.39 Å. Bonds between its remaining atoms that are broken: 7 Si–Si and 3 Si–F. New ones: 7 Si–Si and 3 Si–F (1.58 to 2.46 Å). Its own record lists a doubt.", "r²SCAN": 1.8, "PBEsol": 1.5, "RPBE": 2.0}]}, {"quantity": "the projectile's greatest depth beneath the host's highest atom, in Å", "methods_and_checks": ["Each value is from one trajectory of a neutral atom into a slab at rest, by Born–Oppenheimer dynamics in VASP in the functional that is named. It hasn't been checked against measurements."], "members": [{"member": "15 eV", "note": "Its own record lists a doubt.", "r²SCAN": -1.51}, {"member": "25 eV", "r²SCAN": -1.31}, {"member": "35 eV", "r²SCAN": -1.19}, {"member": "50 eV", "note": "Its own record lists a doubt.", "r²SCAN": -1.04}, {"member": "75 eV", "note": "Its own record lists a doubt.", "r²SCAN": -0.83, "PBEsol": -0.79, "RPBE": -0.81}]}, {"quantity": "the greatest kinetic energy of any of the slab's atoms, in eV", "methods_and_checks": ["Each value is from one trajectory of a neutral atom into a slab at rest, by Born–Oppenheimer dynamics in VASP in the functional that is named. It hasn't been checked against measurements."], "members": [{"member": "15 eV", "note": "Its own record lists a doubt.", "r²SCAN": 2.86}, {"member": "25 eV", "r²SCAN": 7.42}, {"member": "35 eV", "r²SCAN": 13.3}, {"member": "50 eV", "note": "Its own record lists a doubt.", "r²SCAN": 24.0}, {"member": "75 eV", "note": "Its own record lists a doubt.", "r²SCAN": 44.13, "PBEsol": 44.55, "RPBE": 43.71}]}, {"quantity": "the potential energy at the step with the greatest force on the projectile, in eV", "methods_and_checks": ["Single points in VASP on structures from one r²SCAN trajectory for each member, counted from the slab at rest and the projectile far away. All the methods share those structures, and what an impact leaves is partly chance, so their agreement doesn't make a jump between members a trend. No such energy has been checked against a measurement."], "members": [{"member": "15 eV", "note": "Its own record lists a doubt.", "r²SCAN": 7.78, "r²SCAN+rVV10": 7.64, "PBEsol": 7.29, "RPBE": 8.28}, {"member": "25 eV", "r²SCAN": 12.99, "r²SCAN+rVV10": 12.84, "PBEsol": 12.35, "RPBE": 13.52}, {"member": "35 eV", "r²SCAN": 18.11, "r²SCAN+rVV10": 17.97, "PBEsol": 17.35, "RPBE": 18.66}, {"member": "50 eV", "note": "Its own record lists a doubt.", "r²SCAN": 25.52, "r²SCAN+rVV10": 25.38, "PBEsol": 24.59, "RPBE": 26.06}, {"member": "75 eV", "note": "Its own record lists a doubt.", "r²SCAN": 36.94, "r²SCAN+rVV10": 36.8, "PBEsol": 35.79, "RPBE": 37.44}], "agreement": {"margin": 0.2, "all methods": {"on_each_member's_sign": {"agree": 5, "disagree": 0}, "on_each_pair's_order": {"agree": 10, "disagree": 0}}, "r²SCAN+rVV10 against r²SCAN": {"on_each_member's_sign": {"agree": 5, "disagree": 0}, "on_each_pair's_order": {"agree": 10, "disagree": 0}, "mean_difference": -0.142, "mean_absolute_difference_as_percent_of_the_mean_size": 0.7, "mean_absolute_difference_in_changes_between_members_as_percent_of_their_mean_size": 0.0}, "PBEsol against r²SCAN": {"on_each_member's_sign": {"agree": 5, "disagree": 0}, "on_each_pair's_order": {"agree": 10, "disagree": 0}, "mean_difference": -0.794, "mean_absolute_difference_as_percent_of_the_mean_size": 3.9, "mean_absolute_difference_in_changes_between_members_as_percent_of_their_mean_size": 2.3}, "RPBE against r²SCAN": {"on_each_member's_sign": {"agree": 5, "disagree": 0}, "on_each_pair's_order": {"agree": 10, "disagree": 0}, "mean_difference": 0.524, "mean_absolute_difference_as_percent_of_the_mean_size": 2.6, "mean_absolute_difference_in_changes_between_members_as_percent_of_their_mean_size": 0.2}}}, {"quantity": "the lasting energy of the relaxed slab and of all that left it, in eV", "methods_and_checks": ["Single points in VASP on structures from one r²SCAN trajectory for each member, counted from the slab at rest and the projectile far away. All the methods share those structures, and what an impact leaves is partly chance, so their agreement doesn't make a jump between members a trend. No such energy has been checked against a measurement. The periodic cells are small, which can change what leaves and the damage. Such cells were tested against much larger ones with Ar, on a learned potential. Where either cell lost an atom off its top, both lost as many in about 70%. The counts of broken bonds differed by 28% of their mean. Bonds are judged by distance."], "members": [{"member": "15 eV", "note": "No bond is left broken or new. Its own record lists a doubt."}, {"member": "25 eV", "note": "One k-point couples the damage to its periodic images, so each method's value includes +0.01 eV, by which a shifted 2×2 mesh changes r²SCAN's on the same structures.", "r²SCAN": 2.05, "r²SCAN+rVV10": 2.35, "PBEsol": 1.91, "RPBE": 1.14}, {"member": "35 eV", "note": "One k-point couples the damage to its periodic images, so each method's value includes +0.02 eV, by which a shifted 2×2 mesh changes r²SCAN's on the same structures.", "r²SCAN": 2.55, "r²SCAN+rVV10": 2.51, "PBEsol": 2.22, "RPBE": 2.43}, {"member": "50 eV", "note": "One k-point couples the damage to its periodic images, so each method's value includes +0.34 eV, by which a shifted 2×2 mesh changes r²SCAN's on the same structures. Its own record lists a doubt.", "r²SCAN": 7.22, "r²SCAN+rVV10": 7.3, "PBEsol": 6.59, "RPBE": 6.68}, {"member": "75 eV", "note": "One k-point couples the damage to its periodic images, so each method's value includes +0.45 eV, by which a shifted 2×2 mesh changes r²SCAN's on the same structures. Its own record lists a doubt.", "r²SCAN": 6.28, "r²SCAN+rVV10": 6.25, "PBEsol": 5.55, "RPBE": 6.14}], "agreement": {"margin": 0.3, "all methods": {"on_each_member's_sign": {"agree": 4, "disagree": 0}, "on_each_pair's_order": {"agree": 5, "disagree": 0, "too_close_to_tell": 1}}, "r²SCAN+rVV10 against r²SCAN": {"on_each_member's_sign": {"agree": 4, "disagree": 0}, "on_each_pair's_order": {"agree": 5, "disagree": 0, "too_close_to_tell": 1}, "mean_difference": 0.0775, "mean_absolute_difference_as_percent_of_the_mean_size": 2.5, "mean_absolute_difference_in_changes_between_members_as_percent_of_their_mean_size": 5.9}, "PBEsol against r²SCAN": {"on_each_member's_sign": {"agree": 4, "disagree": 0}, "on_each_pair's_order": {"agree": 6, "disagree": 0}, "mean_difference": -0.457, "mean_absolute_difference_as_percent_of_the_mean_size": 10.1, "mean_absolute_difference_in_changes_between_members_as_percent_of_their_mean_size": 10.8}, "RPBE against r²SCAN": {"on_each_member's_sign": {"agree": 4, "disagree": 0}, "on_each_pair's_order": {"agree": 6, "disagree": 0}, "mean_difference": -0.428, "mean_absolute_difference_as_percent_of_the_mean_size": 9.4, "mean_absolute_difference_in_changes_between_members_as_percent_of_their_mean_size": 14.4}}}]}